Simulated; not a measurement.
{"reaction": "WH(O)Cl3 + H2 → WH2(O)Cl2 + HCl", "what": "Hydrogenolysis in the gas: one H of H2 takes the place of Cl on W, and that leaves with the other.", "about": "One reaction of two uncharged molecules in the gas. The first is a precursor for atomic layer or chemical vapour deposition, a fragment of one or the product of its earlier exchanges, and the other a co-reactant, etchant, by-product or radical that it may meet. Such reactions run where doses overlap, and are only analogues of those on a surface. The reaction was listed by rule, so the same pair may react faster in another way, and its molecules may never have been made. Each is taken as a monomer, though some, such as BH3 and many of Al's, dimerise. Formulas show which atoms are joined, and no multiple bonds.", "method": {"program": "PySCF 2.15.1, in Gaussian basis sets with density fitting. Elements beyond Kr have scalar-relativistic core potentials, and lighter ones no relativity.", "search": "The learned potential OrbMol-v2 searched each molecule's shapes, conformers and spins. It sought the path from random guesses with the bonds half made, and by drawing the free molecules together, and followed each saddle down on both sides. Isomers of one complex are taken to interconvert freely.", "structures": "The lowest few forms of each molecule and the lowest path's saddles were relaxed in ωB97X-D3(BJ), in def2-TZVP with def2-SVP on C and H. So were that path's intermediates, and the reactants' complex and the deepest one where the potential binds them by over 34 kJ/mol, in one whole spin. That functional also gave the harmonic vibrations (by finite differences), the dipoles, the Mayer bond orders and the Hirshfeld charges, whose free atoms are spherical, spin-restricted Hartree–Fock ones. A structure that is marked as repeated is ωB97X-V's instead, as are its vibrations.", "energies": "Single points on those structures in def2-TZVPD, with no counterpoise correction. ωB97M-V is the main method, and each molecule has the spin that is lowest in it. Open shells are unrestricted, and so is a singlet saddle, pair's complex or molecule with a partly filled d shell, where ωB97X-D3(BJ) finds that lower. Those states were tested for stability only in that functional, from which the others start. The d⁰ molecules of Cr, Ru and Os were tested too, unless a doubt says otherwise, but are taken as open shells only where all four functionals prefer that by 8 kJ/mol or more, since exact exchange favours it. Other singlet molecules are restricted and untested. r²SCAN has no exact exchange, and usually puts barriers too low. Spin–orbit coupling is left out, but for the levels of free O, OH and halogen atoms, which are from separate first-order PBE0 runs in our DFT code.", "CCSD(T)": "On restricted Hartree–Fock orbitals with a frozen core, in def2-TZVPP, plus MP2's change on going to def2-QZVPP. It isn't extrapolated to a complete basis. Transition metals' outer s and p shells, and the d shells of Ga to Br and In to I, are correlated in these valence bases with no counterpoise correction, which overbinds their saddles and complexes (by up to 26 kJ/mol, or 39%, in a few tests in MP2).", "thermal_terms": "Ideal gases at 1 bar, of rigid rotors with unscaled harmonic vibrations, each in one conformer. The entropy of modes under about 100 cm⁻¹ is damped by Grimme's formula. All the methods share these terms.", "rates": "Transition-state theory from the free reactants over each saddle, with Eckart's tunnelling. That is in series with their meeting, as hard spheres 5 Å across, and with the products' parting, by detailed balance with such a meeting (or for a single product, with its falling apart at kT/h). They're forward rates, in the limit of high pressure, with any complex in a steady state. An error of 10 kJ/mol changes one eightfold at 300 °C. The shared entropies' error can be tenfold too, and isn't in the spread."}, "known_errors": ["Against measurements on small molecules, ωB97M-V missed three of our five marks. Its reaction enthalpies are off by 7 kJ/mol on average (8%) in 27 cases with no transition metal, which passed, and by 20 (24%) in 14 with one, which missed. Its 16 rates of abstraction are off threefold on average, which passed. Its 12 other rates are off twentyfold, and their changes between like cases by 106%, which missed. The worst are its only two of transition metals: Ti(NMe2)4 with NH3 is ten million times too slow, for no known reason, and Fe(CO)4 with H2, which changes spin, 20,000 times too fast. Its 20 activation energies are off by 7 kJ/mol (42%), which missed. In that order CCSD(T), which lacks that Ti case, is off by 6%, 16%, elevenfold, eightfold and 21%. Four more cases have no calculated rate. Nearly all the rates are of silanes and germanes, and none is of Mo, W, Ru, Rh or Ir, nor of an exchange between centres, a silylation, an addition to an oxo or a transfer of O.", "In 47 random cases with a rate, most of them small, a separate search from other random starts gave one over ten times higher in 1 (2%), by 300,000 times, and over ten times lower in 2.", "DFT refines only the potential's lowest saddle for a stage, unless that fails. "], "molecules": {"WH(O)Cl3": {"spin": "singlet", "reacting_bonds": ["W–Cl 2.27 Å, order 1.13"], "charges_e": ["W +0.64"], "dipole_D": 0.66, "symmetry_number": 1}, "H2": {"spin": "singlet", "reacting_bonds": ["H–H 0.76 Å, order 1.00"], "dipole_D": 0.0, "symmetry_number": 2}, "WH2(O)Cl2": {"spin": "singlet", "reacting_bonds": ["W–H 1.68 Å, order 0.92"], "charges_e": ["W +0.60"], "dipole_D": 0.75, "symmetry_number": 1}, "HCl": {"spin": "singlet", "reacting_bonds": ["H–Cl 1.28 Å, order 0.99"], "dipole_D": 1.26, "symmetry_number": 1}}, "reaction_enthalpy_at_298_K_kJ_mol": {"ωB97M-V": 51.8, "PW6B95-D3(BJ)": 65.1, "PBE0-D3(BJ)": 59.8, "r²SCAN-D4": 75.5, "CCSD(T)": 54.6, "range": "23.7 kJ/mol, 39% of their mean size", "signs": "agree"}, "of_which_zero_point_kJ_mol": 8.4, "reaction_entropy_at_298_K_J_mol_K": 28.2, "ωB97M-V_reaction_free_energy_at_1_bar_kJ_mol": {"100 °C": 41.3, "200 °C": 38.7, "300 °C": 36.4, "400 °C": 34.2}, "paths": [{"whole_spin": "singlet", "tries": 192, "path": "The lowest found. A lower one may exist.", "stages": [{"repeated": "So it was repeated in ωB97X-V, which gave any structure and vibrations here. ", "saddle_between": "the reactants' complex and the products' complex, by descents in DFT", "imaginary_mode_cm-1": "696i", "enthalpy_over_the_free_reactants_at_298_K_kJ_mol": {"ωB97M-V": 113.9, "PW6B95-D3(BJ)": 113.4, "PBE0-D3(BJ)": 103.2, "r²SCAN-D4": 107.7, "CCSD(T)": 110.2, "range": "10.7 kJ/mol, 10% of their mean size", "signs": "agree"}, "of_which_zero_point_kJ_mol": 11.9, "entropy_at_298_K_J_mol_K": -118.0, "parting": ["W–Cl 2.62 Å, order 0.56", "H–H 0.95 Å, order 0.41"], "forming": ["W–H 1.87 Å, order 0.46", "H–Cl 1.68 Å, order 0.34"], "other_bonds_between_the_two": ["W–H 2.01 Å, order 0.22"], "charge_on_the_first_reactants_atoms_e": -0.09, "structure_Å": "W 0.00 0.00 0.00; Cl 0.69 -0.07 -2.53; Cl 0.95 2.09 0.01; Cl -2.15 -0.09 -0.61; H 0.33 -1.62 -0.35; O -0.02 -0.35 1.64; H 1.61 -0.31 -1.15; H 1.80 -0.44 -0.23"}]}], "rates": {"°C": [100, 200, 300, 400], "log10_rate_constant_cm3_per_molecule_and_s": {"ωB97M-V": [-28.4, -25.0, -22.7, -21.1], "PW6B95-D3(BJ)": [-28.3, -24.9, -22.7, -21.1], "PBE0-D3(BJ)": [-26.9, -23.8, -21.7, -20.3], "r²SCAN-D4": [-27.5, -24.3, -22.1, -20.6], "CCSD(T)": [-27.9, -24.6, -22.4, -20.8], "range": [1.5, 1.2, 1.0, 0.8]}, "ωB97M-V_log10_chance_per_collision": [-19.6, -16.2, -14.0, -12.4], "ωB97M-V_limited_at_300_°C_by": "a saddle", "ωB97M-V_tunnelling_factor_at_the_highest_saddle": [1.4, 1.2, 1.1, 1.1]}, "run_times": ["search over shapes, conformers and spins, with the learned potential OrbMol-v2, 4 runs (2 to 6 atoms): 10 to 24 s each on 4 vCPUs (AMD EPYC, Intel Xeon).", "ωB97X-D3(BJ) relaxations and vibrations, and single points in four functionals, in PySCF, 3 runs (6 atoms): 228 to 318 s each on 8 vCPUs (AMD EPYC, Intel Xeon).", "ωB97X-D3(BJ) relaxations and vibrations, and single points in four functionals, in PySCF, 2 runs (2 atoms): 8 s each on 4 vCPUs (AMD EPYC).", "search for a reaction's path, with the learned potential OrbMol-v2, 2 runs (8 atoms): 131 to 188 s each on 16 vCPUs (AMD EPYC, Intel Xeon).", "ωB97X-D3(BJ) saddle search and vibrations, and single points in four functionals, in PySCF (8 atoms): 944 s on 8 vCPUs (AMD EPYC).", "ωB97X-V saddle search and vibrations, and single points in four functionals, in PySCF (8 atoms): 1,167 s on 32 vCPUs (AMD EPYC).", "CCSD(T) in a triple-zeta basis, and MP2 in that and a quadruple-zeta one, in PySCF, 3 runs (6 to 8 atoms): 121 to 611 s each on 8 vCPUs (AMD EPYC).", "CCSD(T) in a triple-zeta basis, and MP2 in that and a quadruple-zeta one, in PySCF, 2 runs (2 atoms): 4 s each on 4 vCPUs (AMD EPYC).", "search for forms with the ligands in other places, with the learned potential OrbMol-v2 (6 atoms): 34 s on 4 vCPUs (Intel Xeon)."]}